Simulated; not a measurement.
{"formula": "RaSrGdBiO6", "space_group": "C2/c", "property": "orbital make-up of the electronic states", "method": {"name": "r²SCAN, with Löwdin's projections of the states", "program": "our DFT code", "known_error": "In our tests on 61 crystals, our DFT code and VASP agreed within 0.05 eV on a centre and 1 point on a share nine times in ten, but another choice of orbitals often changes a share by 10 to 60% of itself, and typically moves a centre by 0.1 eV, or by 0.3 for an early metal's d and 0.7 for a metal's p."}, "notes": ["Our DFT code projects the states on free atoms' orbitals, made orthogonal by Löwdin's method, and our own script averages over energy, so counts and shares are approximate.", "A shell's centre is the mean energy of the middle 80% of its filled states, over all its element's atoms, and its marks are the means around their 10% and 90% points. Its count includes its share of the bonds, so a formally empty shell has one too.", "What a shell has below the lowest energy that is counted, as in the 2s bands of N, O and F, is left out, so its count can be short.", "r²SCAN puts Gd's filled 4f states about 3 eV too high, and its empty ones too low.", "Energies are from the valence-band top, and states are counted down to −12 eV, or −17 for Bi 6s. A shell may have gaps between its marks, so its centre is a mean and needn't be a level. Weight in a distant band can pull a mark far out, and the centre too.", "The shares of the highest filled and the lowest empty state are means over any states that are degenerate with them. Those within 0.3 eV can differ, since a flatter band nearby can outweigh that state.", "The rest of the states lies in shells that aren't named, such as most elements' outer s, or in no orbital, as between the atoms. Most metals' empty p shells aren't projected on, so their neighbours' counts and shares take in part of that weight.", "The empty d shells of Ra and Sr are projected on for the shares, and not for the counts.", "The d shells of Ra, Sr and Gd are wide enough to take in part of the neighbours' states, so their weight in the filled states can be too high.", "These states are calculated without spin–orbit coupling, which would split Bi 6p and Gd 4f.", "The remaining notes are on the crystal's structure and ground state.", "Nearly all the compounds of Ra from which the hull is built are copies of like elements' compounds, so a missing competing phase is likelier than usual.", "The gap in r²SCAN is typically 20 to 30% too narrow, by our tests.", "r²SCAN can choose the wrong magnetic order, or give one to a crystal that really has none."], "caution": "The crystal's structure or ground state is in some doubt; see the notes after the results.", "structure": {"cell": {"a": 8.595, "b": 8.636, "c": 8.617, "beta": 90.08}, "sites": [["Ra", "4e", 0, 0.5087, 0.25], ["Sr", "4e", 0, 0.0122, 0.25], ["Gd", "4c", 0.25, 0.25, 0], ["Bi", "4d", 0.25, 0.25, 0.5], ["O", "8f", 0.0104, 0.2136, 0.546], ["O", "8f", 0.2023, 0.2359, 0.2597], ["O", "8f", 0.2224, 0.4912, 0.4986]], "relaxed_in": "r²SCAN", "starting_structure": "a guess, made by putting other elements into another crystal's structure, with its cell estimated from like compounds, by learned potentials and a fit to DFT's volumes"}, "values": {"filled_shells": {"Gd 5d": {"electrons_per_atom": 1.3, "centre_eV": -2.19, "lower_mark_eV": -5.3, "upper_mark_eV": -1.0}, "Gd 4f": {"electrons_per_atom": 7.1, "centre_eV": -1.88, "lower_mark_eV": -2.2, "upper_mark_eV": -0.9}, "Bi 6s": {"electrons_per_atom": 1.0, "centre_eV": -8.22, "lower_mark_eV": -9.2, "upper_mark_eV": -8.1}, "Bi 6p": {"electrons_per_atom": 1.1, "centre_eV": -3.6, "lower_mark_eV": -4.0, "upper_mark_eV": -2.7}, "O 2p": {"electrons_per_atom": 5.1, "centre_eV": -1.45, "lower_mark_eV": -3.8, "upper_mark_eV": -0.4}}, "shares_within_0.3_eV_of_the_valence_band_top_percent": {"O 2p": 88, "Gd 4f": 8, "Sr 4d": 1, "Ra 6d": 1, "the rest": 3}, "shares_within_0.3_eV_of_the_conduction_band_bottom_percent": {"O 2p": 44, "Bi 6s": 31, "Gd 5d": 13, "Gd 4f": 1, "Sr 4d": 1, "the rest": 11}, "shares_of_the_highest_filled_state_percent": {"O 2p": 83, "Gd 4f": 13, "Sr 4d": 1, "the rest": 3}, "shares_of_the_lowest_empty_state_percent": {"O 2p": 40, "Bi 6s": 33, "Gd 5d": 18, "Ra 6d": 1, "Sr 4d": 1, "the rest": 8}}, "ground_state": {"method": "r²SCAN", "program": "our DFT code", "energy_above_hull_meV_per_atom": 27, "magnetic_order": "antiferromagnetic", "kind_of_order_is_decided_in_this_method": false}, "notes_on_the_results": {"notes": ["The remaining notes are on the crystal's structure and ground state.", "The crystal's relaxation began in space group P-1 with 20 atoms in the primitive cell, and ended within 0.03 Å of the higher symmetry of space group C2/c.", "The magnetic order is undecided, since the lowest states are too close to rank with confidence.", "The gap depends on the order: in r²SCAN and on the same k-points, another state, with a net moment of 7.0 μB per formula unit, has a gap that is 0.12 eV narrower."]}, "run_times": {"this_property": ["Our DFT code, r²SCAN single point with density of states, 2 runs (20 atoms, 48 k-points, 567-point k-mesh for the density of states, spin-polarised): 4.5 to 4.7 min each on 16 vCPUs (Intel Xeon).", "Of these, the runs added for the analysis of the shells (methods run: r²SCAN) used 73 vCPU-minutes.", "Of these, the runs added for the analysis of the band edges (methods run: r²SCAN) used 75 vCPU-minutes.", "A calculation may also rest on runs that weren't added for it."]}}